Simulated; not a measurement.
{"property": "local vibrational modes of a defect", "host": "β-Si₃N₄", "formula": "Si3N4", "defect": "P on a site of Si paired with Ti on a site of Si", "symbol": "P_Si–Ti_Si", "charge": "+1", "space_group_of_the_host": "P6_3/m", "series": ["Local modes of P on a site of Si paired with another defect, in β-Si₃N₄", "Local modes of P_Si–Ti_Si in β-Si₃N₄, by charge", "Local modes of P_Si–Ti_Si(+1) across hosts"], "method": "Every value is calculated by DFT, and not measured, in the plane-wave PAW program VASP 6.6.1, and is in the meta-GGA r²SCAN unless it's under another method's name. The cell has 84 sites, on the lattice of r²SCAN in our DFT code, with one mean-value k-point, a cutoff of 500 eV and the PAW files N_GW_new, P_GW, Si and Ti_sv_GW. Its charge has a uniform background, and its forces no correction for that. Each run began with a rough one in PBEsol, from neutral atoms, whose mismatch in charge can set off a BRMIX warning there. The form and spin that it starts from were the lowest at this charge in HSE06, in a search of many sites, shapes and spins in our DFT code, on an earlier build, in which this charge is stable for some Fermi levels. That leaves out states whose carrier spreads into the host's bands. Such a search misses a lower form in about 4% of cases. r²SCAN relaxed that start, and moved the light atom (P#1) by ±0.02 Å along three axes. The other force constants began as the perfect supercell's in r²SCAN, with guessed springs for new bonds. Those that a local mode needs were then calculated, by further moves along it, until at least 95% of it lay along calculated moves. That analysis is by our own code. To compare methods, the screened hybrid HSE06 and the GGAs PBEsol and RPBE were each set to relax the defect in that cell, and to move one light atom there along its stiffest axis. All keep that one lattice. Each method's own would change its values. There is no dispersion term, spin–orbit coupling, temperature or zero-point expansion of the lattice.", "lab_check": "For modes of heavier atoms, r²SCAN passed a check against 45 measured lines in semiconductors, with none in an oxide. It found no mode for one. Its harmonic values of the rest were 2.0% off on average and 9% at worst, and its changes between defects in one host were 8% off, with the right sign in 269 of the 270 that were over 3%. HSE06 was about 2% off, and PBEsol and RPBE 3 to 4% too low. Over both H and heavier atoms, 45 isotope shifts were 4.6% off. Most of the measured lines were read in abstracts, reviews and tables, and no mode in a gap of the host's bands was among them.", "known_error": "In 95 defects in oxides, nitrides and other crystals with wide gaps, a cell of about twice this size changed local modes by 0.5% on average and 2.6% at most, but for one that relaxed otherwise. A 2×2×2 k-mesh changed those of about 120 defects by 0.2% on average and 3% at most. Harder PAW files at 950 eV changed 115 defects' modes by 0.5% on average and 7% at most. Moving every atom changed three defects' by at most 0.2%. A mode near a band's edge can count as local in one cell and not in another, and one can be missed if it's weakly localised, above all in a gap, or if it lies mostly on a displaced neighbour. Under 1,000 cm⁻¹ HSE06's values, which come from its forces, are now and then rough. ", "definitions": "A local mode here lies outside the perfect crystal's phonon bands (over 1% above their top, or in a gap and 2.5% clear of them), and has at least 30% of its kinetic energy on the light atoms and their neighbours. The defect's other atoms may have modes of their own, which are given apart, and only where they were calculated and lie over 2% above the bands. The point group is that of the atoms within about 3 Å of the defect, to 0.05 Å. Modes that it makes degenerate are given as one, at their mean, since the cell's shape and its k-points can split them, and can lower the point group too. Wavenumbers are harmonic unless they're called anharmonic, and are for each element's commonest isotope. Whether a mode shows in infrared absorption or Raman scattering isn't calculated. A light atom's force constants and own wavenumbers are with every other atom held, along its three principal axes, and aren't lines of a spectrum. Its quartiles are those of the wavenumbers among which its kinetic energy along that axis is shared once all atoms move. Inside the host's bands these are rough, since they rest mostly on the perfect crystal's force constants, and are no sharp lines. A small v is a vacancy.", "structure_in_r²SCAN": {"shape": "One Ti lies on a 4-fold site of Si, with 4 N at 1.86 to 1.93 Å. One P lies on a 4-fold site of Si, with 4 N at 1.61 to 1.67 Å. Those two atoms are 2.98 Å apart.", "point_group": "C1", "atoms_Å": {"P#1": "0.000 0.000 0.000", "N#2": "-0.011 0.990 1.275", "N#3": "-0.034 0.897 -1.388", "N#4": "1.323 -0.997 0.050", "N#5": "-1.332 -1.003 0.048", "Ti#6": "0.063 0.074 2.976"}, "largest_force_left_eV/Å": 0.003}, "electrons_in_r²SCAN": {"net_spin_μB": 0, "least_gap_within_one_spin_at_the_k_point_eV": 3.0, "energies_of_other_net_spins_above_it_unrelaxed_eV": {"2 μB": 3.32}}, "top_of_the_host's_phonon_bands_in_r²SCAN": "1121 cm⁻¹, from the force constants of a perfect cell of 168 sites. Those lack the long-range field of the longest longitudinal optical waves, which may lie higher, or in a gap. Without that field a gap among the optical bands can also close, and a mode in it then isn't listed.", "local_modes": "In r²SCAN none was found about P#1, whose motion is shared among the host's own modes, or only weakly localised.", "light_atoms_in_r²SCAN": [{"atom": "P#1", "neighbours_Å": {"N#2": 1.614, "N#3": 1.653, "N#4": 1.658, "N#5": 1.668}, "principal_axes": [{"axis": "0.02 0.48 0.87", "force_constant_eV/Å²": 51.3, "own_wavenumber_cm⁻¹": 671, "quartiles_cm⁻¹": [370, 590, 850]}, {"axis": "-0.09 0.87 -0.48", "force_constant_eV/Å²": 46.3, "own_wavenumber_cm⁻¹": 638, "quartiles_cm⁻¹": [360, 590, 710]}, {"axis": "1.00 0.07 -0.06", "force_constant_eV/Å²": 40.1, "own_wavenumber_cm⁻¹": 593, "quartiles_cm⁻¹": [320, 560, 700]}]}], "own_wavenumber_of_P#1_along_its_stiffest_axis": {"by_method_cm⁻¹": {"r²SCAN": 671, "HSE06": 677, "PBEsol": 662, "RPBE": 662}, "methods'_range_as_%_of_their_mean": 2.3}, "bonds_by_method_Å": {"mean from P#1 to N#2, N#3, N#4 and N#5": {"r²SCAN": 1.648, "HSE06": 1.648, "PBEsol": 1.651, "RPBE": 1.653}}, "host_crystal": {"primitive_cell_Å": ["0.0000 0.0000 -2.9061", "3.8027 -6.5865 0.0000", "-7.6055 0.0000 0.0000"], "supercell_matrices": {"84 sites": [[2, 1, 0], [2, -1, -1], [-2, 0, -1]]}}, "run_times": ["r²SCAN relaxation, force constants and local modes, in VASP, in the small cell (84 atoms): 1,225 s on 16 vCPUs (Intel Xeon).", "HSE06 relaxation and displacements, in VASP, in the small cell (84 atoms): 1,070 s on 16 vCPUs (AMD EPYC).", "PBEsol relaxation and displacements, in VASP, in the small cell (84 atoms): 271 s on 16 vCPUs (AMD EPYC).", "RPBE relaxation and displacements, in VASP, in the small cell (84 atoms): 217 s on 16 vCPUs (AMD EPYC).", "r²SCAN single point at another spin, in VASP, in the small cell (84 atoms): 151 s on 16 vCPUs (AMD EPYC)."]}